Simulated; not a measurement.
{"material": "P-3m1 BaMg₂Sb₂(0001) on P6₃/mmc WS₂(0001)", "family": "junctions of semiconductors and insulators", "design": {"substrate": "WS2", "film": "BaMg2Sb2", "fit": 1}, "method": "One abrupt interface between two stoichiometric slabs in vacuum, at 0 K, with the film strained to the substrate. Indices are on the axes of each space group's standard setting. Each crystal was relaxed beforehand in r²SCAN+rVV10 in VASP. The learned potential PET-MAD ranked its faces and endings, and with D3 chose the arrangement, and but for magnetic metals and some other magnets set the film's thinning and inner displacements and each slab's far face, which DFT holds as they are. r²SCAN+rVV10 in our DFT code (PAW, 480 eV, dipole correction) relaxed up to 6 Å on each side of the interface, and the same atoms of each slab alone, for up to three pairs of endings. The values are those of the pair with the highest work of separation less the cost of its two cuts, which is the potential's less what the bare slabs gain in DFT. Band edges are those of the unstrained bulk crystals in HSE06, plus any spin–orbit shift from r²SCAN in VASP, lined up by the atoms' potentials in each slab's middle, and followed to the interface along any field there.", "check_against_measurements": {"summary": "The valence offsets were compared with published measurements on 103 pairs, whatever face was measured, and the conduction offsets on 40, many of them derived from measured gaps. They were 0.91 and 0.93 eV off (root mean square). Half of the valence offsets were within 0.38 eV, but 19 missed by over 1 eV, and the worst by 3.9 eV. Sorted afterwards, those with a face that is said to be made neutral by a partly filled plane, or with a warning of a field, did no better than predicting no change, and those with a gap of over 6 eV were about 1.2 eV off. The work and the dipole are unchecked. About a fifth of the library was added after this comparison: most of its magnets, ordered alloys and semimetals, every crystal of over 24 atoms, and those with Pr, Nd or a noble gas.", "properties": {"valence offset": {"bar": "missed, with a mean error in a change of 0.92 eV, against a bar of 0.35 and 1.76 for predicting no change", "least_change_taken_as_resolved": "0.95 eV"}, "conduction offset": {"bar": "missed, with a mean error in a change of 0.70 eV, against a bar of 0.35 and 1.42 for predicting no change", "least_change_taken_as_resolved": "0.95 eV"}}}, "warnings": ["Nothing tests how far the two crystals would react in time, or whether this interface could be grown. Other faces, endings or oxygen contents can give very different values."], "substrate": {"formula": "WS2", "space_group": "P6_3/mmc", "lattice_lengths_A": [3.167, 3.167, 12.419], "face": "(0001)", "cells_in_the_ending": 1, "outer_planes_before_relaxing": "S, W at 1.6 Å", "on_the_relaxed_bare_face": "each element's outermost atom lies at a depth of 0.0 Å for S and 1.6 Å for W", "hse06_gap_eV": 1.5, "r2scan_rvv10_gap_without_spin_orbit_coupling_eV": 1.11, "spin_orbit_coupling_included": true, "bare_ionisation_energy_eV": 5.46, "bare_electron_affinity_eV": 3.95}, "film": {"formula": "BaMg2Sb2", "space_group": "P-3m1", "lattice_lengths_A": [4.776, 4.776, 8.149], "face": "(0001)", "cells_in_the_ending": 1, "outer_planes_before_relaxing": "Mg, Sb at 0.9 Å", "on_the_relaxed_bare_face": "each element's outermost atom lies at a depth of 0.0 Å for Mg, 0.5 Å for Sb and 2.8 Å for Ba", "note": "The lattice lengths are the unstrained crystal's, and the bare levels the strained film's.", "hse06_gap_eV": 1.17, "r2scan_rvv10_gap_without_spin_orbit_coupling_eV": 1.16, "spin_orbit_coupling_included": true, "bare_ionisation_energy_eV": 4.29, "bare_electron_affinity_eV": 3.13}, "fit": "3 cells of BaMg₂Sb₂(0001) on 7 of WS₂(0001), with [1-100] along [5-4-10], in 60.8 Å² and 129 atoms; the film is strained by +1.3% and +1.3% in the plane and −0.8% along its normal", "values": {"valence_offset_eV": 1.16, "conduction_offset_eV": 0.82, "work_of_separation_J_per_m2": 0.37, "shortest_distance_across_A": 2.82, "interface_dipole_eV": -0.0, "alignment": "staggered (type II), with the lower conduction edge in WS₂ and the higher valence edge in BaMg₂Sb₂"}, "standard_errors": {}, "definitions": {"valence_offset_eV": "The film's valence edge less the substrate's.", "conduction_offset_eV": "The film's conduction edge less the substrate's.", "work_of_separation_J_per_m2": "The energy to part the interface into two relaxed slabs, with the film still strained.", "shortest_distance_across_A": "The shortest distance between an atom of the substrate and one of the film.", "interface_dipole_eV": "How far joining raises the film's levels against the substrate's, from where a common vacuum level puts them."}, "search": ["the learned potential PET-MAD, with D3's dispersion, relaxed 32 placings, and has a work of separation of 0.61 J/m² for this one", "WS₂ ends, before relaxing and in one cell of its face, in S, W at 1.6 Å", "BaMg₂Sb₂ ends, before relaxing and in one cell of its face, in Mg, Sb at 0.9 Å"], "other_endings": [], "bonding": "shortest distance across 2.82 Å (Mg–S, the film's atom first); contacts within 1.17 times their covalent radii and 0.7 Å of both atoms' shortest: Mg–S 1.6 per nm² at 2.82 Å", "structure": {"cell_A": [[-1.584, 8.229, 0.0], [-6.335, -5.486, 0.0], [0.0, 0.0, 60.48]], "symbols": "S W S S W S S W S S W S S W S S W S S W S S W S S W S S W S S W S S W S S W S S W S S W S S W S S W S S W S S W S S W S S W S S W S S W S S W S S W S S W S S W S S W S Mg Sb Ba Sb Mg Mg Sb Ba Sb Mg Mg Sb Ba Sb Mg Mg Sb Ba Sb Mg Mg Sb Ba Sb Mg Mg Sb Ba Sb Mg Mg Sb Ba Sb Mg Mg Sb Ba Sb Mg Mg Sb Ba Sb Mg", "substrate_atoms": 84, "positions_from_the_learned_potential_A": [[-3.17, -1.83, 7.13], [-4.75, -0.92, 8.69], [-3.17, -1.83, 10.25], [-4.75, -0.91, 13.3], [-3.17, -1.83, 14.86], [-4.75, -0.91, 16.43], [-3.17, -1.83, 19.51], [-4.75, -0.91, 21.07], [-3.17, -1.83, 22.64], [-4.77, -0.91, 25.7], [-3.18, -1.83, 27.23], [-4.75, -0.94, 28.84], [-4.75, 0.91, 7.13], [-6.34, 1.83, 8.69], [-4.75, 0.91, 10.25], [-6.33, 1.83, 13.3], [-4.75, 0.91, 14.86], [-6.33, 1.83, 16.43], [-4.75, 0.91, 19.51], [-6.33, 1.83, 21.07], [-4.75, 0.91, 22.64], [-6.33, 1.82, 25.71], [-4.76, 0.9, 27.29], [-6.38, 1.8, 28.83], [-1.58, 0.91, 7.13], [-3.17, 1.83, 8.69], [-1.58, 0.91, 10.25], [-3.17, 1.83, 13.3], [-1.58, 0.91, 14.86], [-3.17, 1.83, 16.43], [-1.58, 0.91, 19.51], [-3.17, 1.83, 21.07], [-1.58, 0.91, 22.64], [-3.18, 1.82, 25.71], [-1.58, 0.9, 27.25], [-3.15, 1.82, 28.83], [-3.17, 3.66, 7.13], [-4.75, 4.57, 8.69], [-3.17, 3.66, 10.25], [-4.75, 4.57, 13.3], [-3.17, 3.66, 14.86], [-4.75, 4.57, 16.43], [-3.17, 3.66, 19.51], [-4.75, 4.57, 21.07], [-3.17, 3.66, 22.64], [-4.76, 4.55, 25.7], [-3.18, 3.66, 27.27], [-4.77, 4.6, 28.83], [-6.33, 3.66, 7.13], [-6.34, -3.66, 8.69], [-6.33, 3.66, 10.25], [-6.33, -3.66, 13.3], [-6.33, 3.66, 14.86], [-6.33, -3.66, 16.43], [-6.33, 3.66, 19.51], [-6.33, -3.66, 21.07], [-6.33, 3.66, 22.64], [-6.33, -3.66, 25.7], [-6.35, 3.65, 27.28], [-6.35, -3.67, 28.84], [-6.33, -1.83, 7.13], [-1.58, 4.57, 8.69], [-6.33, -1.83, 10.25], [-1.58, 4.57, 13.3], [-6.33, -1.83, 14.86], [-1.58, 4.57, 16.43], [-6.33, -1.83, 19.51], [-1.58, 4.57, 21.07], [-6.33, -1.83, 22.64], [-1.59, 4.55, 25.69], [-6.34, -1.84, 27.27], [-1.6, 4.58, 28.82], [-1.58, 6.4, 7.13], [-1.58, -0.92, 8.69], [-1.58, 6.4, 10.25], [-1.58, -0.91, 13.3], [-1.58, 6.4, 14.86], [-1.58, -0.91, 16.43], [-1.58, 6.4, 19.51], [-1.58, -0.91, 21.07], [-1.58, 6.4, 22.64], [-1.59, -0.92, 25.66], [-1.6, 6.38, 27.23], [-1.59, -0.93, 28.77], [-1.85, -0.77, 53.35], [-3.96, -2.6, 52.85], [-4.49, 0.14, 50.57], [-1.85, -0.77, 48.41], [-3.96, -2.6, 47.55], [-1.85, -0.77, 45.52], [-3.96, -2.6, 44.66], [-4.49, 0.14, 42.49], [-1.85, -0.77, 40.33], [-3.96, -2.6, 39.46], [-1.85, -0.77, 37.44], [-3.96, -2.6, 36.57], [-4.49, 0.13, 34.34], [-1.84, -0.77, 32.24], [-3.96, -2.62, 31.4], [-5.01, 2.89, 53.35], [-7.13, 1.06, 52.85], [-6.07, -4.43, 50.57], [-5.01, 2.89, 48.41], [-7.12, 1.06, 47.55], [-5.01, 2.89, 45.52], [-7.13, 1.06, 44.66], [-6.07, -4.43, 42.49], [-5.01, 2.89, 40.33], [-7.12, 1.06, 39.46], [-5.01, 2.89, 37.44], [-7.13, 1.06, 36.57], [-6.08, -4.41, 34.34], [-5.01, 2.9, 32.32], [-7.06, 1.11, 31.44], [-6.6, -1.68, 53.35], [-2.38, 1.97, 52.85], [-2.91, 4.71, 50.57], [-6.6, -1.69, 48.41], [-2.37, 1.97, 47.55], [-6.6, -1.69, 45.52], [-2.37, 1.97, 44.66], [-2.9, 4.71, 42.49], [-6.6, -1.69, 40.33], [-2.37, 1.97, 39.46], [-6.6, -1.69, 37.44], [-2.37, 1.97, 36.57], [-2.89, 4.73, 34.34], [-6.6, -1.68, 32.23], [-2.43, 1.97, 31.45]], "relaxed_positions_A": [[-3.17, -1.83, 7.13], [-4.75, -0.92, 8.69], [-3.17, -1.83, 10.25], [-4.75, -0.91, 13.3], [-3.17, -1.83, 14.86], [-4.75, -0.91, 16.43], [-3.17, -1.83, 19.51], [-4.75, -0.91, 21.07], [-3.17, -1.83, 22.64], [-4.78, -0.9, 25.71], [-3.18, -1.82, 27.25], [-4.76, -0.93, 28.85], [-4.75, 0.91, 7.13], [-6.34, 1.83, 8.69], [-4.75, 0.91, 10.25], [-6.33, 1.83, 13.3], [-4.75, 0.91, 14.86], [-6.33, 1.83, 16.43], [-4.75, 0.91, 19.51], [-6.33, 1.83, 21.07], [-4.75, 0.91, 22.64], [-6.34, 1.83, 25.72], [-4.77, 0.91, 27.3], [-6.38, 1.81, 28.85], [-1.58, 0.91, 7.13], [-3.17, 1.83, 8.69], [-1.58, 0.91, 10.25], [-3.17, 1.83, 13.3], [-1.58, 0.91, 14.86], [-3.17, 1.83, 16.43], [-1.58, 0.91, 19.51], [-3.17, 1.83, 21.07], [-1.58, 0.91, 22.64], [-3.19, 1.83, 25.73], [-1.59, 0.91, 27.26], [-3.16, 1.83, 28.86], [-3.17, 3.66, 7.13], [-4.75, 4.57, 8.69], [-3.17, 3.66, 10.25], [-4.75, 4.57, 13.3], [-3.17, 3.66, 14.86], [-4.75, 4.57, 16.43], [-3.17, 3.66, 19.51], [-4.75, 4.57, 21.07], [-3.17, 3.66, 22.64], [-4.77, 4.56, 25.72], [-3.18, 3.67, 27.29], [-4.77, 4.6, 28.85], [-6.33, 3.66, 7.13], [-6.34, -3.66, 8.69], [-6.33, 3.66, 10.25], [-6.33, -3.66, 13.3], [-6.33, 3.66, 14.86], [-6.33, -3.66, 16.43], [-6.33, 3.66, 19.51], [-6.33, -3.66, 21.07], [-6.33, 3.66, 22.64], [-6.34, -3.65, 25.71], [-6.35, 3.66, 27.29], [-6.36, -3.66, 28.85], [-6.33, -1.83, 7.13], [-1.58, 4.57, 8.69], [-6.33, -1.83, 10.25], [-1.58, 4.57, 13.3], [-6.33, -1.83, 14.86], [-1.58, 4.57, 16.43], [-6.33, -1.83, 19.51], [-1.58, 4.57, 21.07], [-6.33, -1.83, 22.64], [-1.6, 4.56, 25.7], [-6.35, -1.83, 27.28], [-1.6, 4.59, 28.84], [-1.58, 6.4, 7.13], [-1.58, -0.92, 8.69], [-1.58, 6.4, 10.25], [-1.58, -0.91, 13.3], [-1.58, 6.4, 14.86], [-1.58, -0.91, 16.43], [-1.58, 6.4, 19.51], [-1.58, -0.91, 21.07], [-1.58, 6.4, 22.64], [-1.6, -0.91, 25.67], [-1.61, 6.4, 27.25], [-1.6, -0.92, 28.8], [-1.82, -0.77, 53.42], [-3.93, -2.6, 52.92], [-4.46, 0.14, 50.64], [-1.82, -0.78, 48.48], [-3.93, -2.61, 47.62], [-1.82, -0.78, 45.59], [-3.93, -2.61, 44.73], [-4.46, 0.14, 42.56], [-1.82, -0.78, 40.4], [-3.93, -2.61, 39.53], [-1.82, -0.78, 37.51], [-3.93, -2.61, 36.64], [-4.46, 0.13, 34.47], [-1.81, -0.78, 32.25], [-3.92, -2.63, 31.58], [-4.99, 2.88, 53.42], [-7.1, 1.05, 52.92], [-6.05, -4.44, 50.64], [-4.99, 2.88, 48.48], [-7.1, 1.05, 47.62], [-4.98, 2.88, 45.59], [-7.1, 1.05, 44.73], [-6.04, -4.43, 42.56], [-4.99, 2.88, 40.4], [-7.1, 1.05, 39.53], [-4.98, 2.88, 37.51], [-7.1, 1.05, 36.64], [-6.05, -4.43, 34.47], [-4.98, 2.88, 32.32], [-7.06, 1.08, 31.59], [-6.57, -1.69, 53.42], [-2.35, 1.97, 52.92], [-2.88, 4.71, 50.64], [-6.57, -1.69, 48.48], [-2.35, 1.97, 47.62], [-6.57, -1.69, 45.59], [-2.35, 1.97, 44.73], [-2.87, 4.71, 42.56], [-6.57, -1.69, 40.4], [-2.35, 1.97, 39.53], [-6.57, -1.69, 37.51], [-2.35, 1.97, 36.64], [-2.86, 4.71, 34.48], [-6.57, -1.7, 32.23], [-2.39, 1.97, 31.56]], "largest_force_eV_per_A": 0.027}, "run_times": ["structure search with the learned potential PET-MAD and D3 (129 atoms): 103 s on 16 vCPUs (AMD EPYC).", "r²SCAN+rVV10 potentials and edges of a bulk crystal in our DFT code, 2 runs (5 to 6 atoms): 6 to 7 s each on 16 vCPUs (AMD EPYC).", "HSE06 band edges of a bulk crystal in our DFT code, 2 runs (5 to 6 atoms): 8 to 10 s each on 16 vCPUs (AMD EPYC).", "r²SCAN+rVV10 relaxation of a slab in our DFT code, 3 runs (45 to 129 atoms): 30 to 190 s each on 16 vCPUs (Intel Xeon).", "r²SCAN+rVV10 single point of a slab in our DFT code, 3 runs (45 to 129 atoms): 85 to 221 s each on 16 vCPUs (Intel Xeon)."]}